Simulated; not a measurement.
{"formula": "AgSeF5", "space_group": "Pnma", "property": "electric field gradients and quadrupole couplings", "method": {"name": "r²SCAN+rVV10", "program": "dft", "known_error": "In our tests on 74 crystals, 83 quadrupole couplings of various elements lay typically 10% from the measured ones, and within 25% four times in five, though small ones can be far off."}, "notes": ["The gradients are for atoms at rest. Vzz is the tensor's principal value of largest size. A site's number counts its element's sites in the structure's order.", "The remaining notes are on the crystal's structure and ground state.", "r²SCAN+rVV10 puts Cu's and Ag's filled d levels too high, so such a compound's gap is typically 1 to 2 eV too narrow, and can close."], "structure": {"cell": {"a": 15.586, "b": 5.551, "c": 4.358}, "sites": [["Ag", "4c", 0.0617, 0.25, 0.2156], ["Se", "4c", 0.3469, 0.25, 0.0699], ["F", "4c", 0.4324, 0.25, 0.8093], ["F", "8d", 0.082, 0.5083, 0.7524], ["F", "8d", 0.195, 0.5174, 0.3152]], "relaxed_in": "r²SCAN+rVV10", "starting_structure": "a guess, made by putting other elements into another crystal's structure, and relaxing or resizing it with learned potentials"}, "values": {"sites": {"Ag": {"Vzz_1e21_V_per_m2": 0.66, "asymmetry": 0.07, "Vzz_axis": "at 58° to its shortest bond (to F)"}, "Se": {"Vzz_1e21_V_per_m2": -21.2, "asymmetry": 0.01}, "F1": {"Vzz_1e21_V_per_m2": 24.4, "asymmetry": 0.06}, "F2": {"Vzz_1e21_V_per_m2": 14.7, "asymmetry": 0.1}, "F3": {"Vzz_1e21_V_per_m2": 17.5, "asymmetry": 0.19}}}, "ground_state": {"method": "r²SCAN+rVV10", "program": "dft", "energy_above_hull_meV_per_atom": 0, "magnetic_order": "none"}, "notes_on_the_results": {"notes": ["Among the atoms of Ag, Vzz lies along 2 different directions.", "By Löwdin's projections, Ag's d orbitals hold 9.98 electrons, and dxy + dx²−y² − (dxz + dyz)/2 − dz² is 0.00, with z along the axis of Vzz. These counts move charge from anions to cations, so they compare only between sites with like neighbours, and to about 0.03 electron. A positive imbalance makes Vzz more positive, but uneven p orbitals, which aren't counted, often outweigh it.", "The remaining notes are on the crystal's structure and ground state.", "An estimate puts this formula's other structure higher. It rests on a stored DFT result in the DFT code's r²SCAN, shifted by a fit to the scale of the DFT code's r²SCAN+rVV10. Only the shift depends on a structure that a learned potential relaxed."]}, "run_times": {"this_property": ["r²SCAN+rVV10 single point with electric field gradients (28 atoms, 112 k-points): 16 s on 16 vCPUs (Intel Xeon).", "r²SCAN+rVV10 single point (28 atoms, 112 k-points): 14 s on 16 vCPUs (Intel Xeon).", "Together these used 8.0 vCPU-minutes."]}}